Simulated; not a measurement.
{"reaction": "RuOF4 + N2H4 → Ru(NH2NH)(OH)F4", "what": "Addition in the gas: the H–NH2NH bond of N2H4 adds across Ru=O, with NH2NH going to Ru.", "about": "One reaction of two uncharged molecules in the gas. The first is a precursor for atomic layer or chemical vapour deposition, a fragment of one or the product of its earlier exchanges, and the other a co-reactant, etchant, by-product or radical that it may meet. Such reactions run where doses overlap, and are only analogues of those on a surface. The reaction was listed by rule, so the same pair may react faster in another way, and its molecules may never have been made. Each is taken as a monomer, though some, such as BH3 and many of Al's, dimerise. Formulas show which atoms are joined, and no multiple bonds.", "method": {"program": "PySCF 2.15.1, in Gaussian basis sets with density fitting. Elements beyond Kr have scalar-relativistic core potentials, and lighter ones no relativity.", "search": "The learned potential OrbMol-v2 searched each molecule's shapes, conformers and spins. It sought the path from random guesses with the bonds half made, and by drawing the free molecules together, and followed each saddle down on both sides. Isomers of one complex are taken to interconvert freely.", "structures": "The lowest few forms of each molecule and the lowest path's saddles were relaxed in ωB97X-D3(BJ), in def2-TZVP with def2-SVP on C and H. So were that path's intermediates, and the reactants' complex and the deepest one where the potential binds them by over 34 kJ/mol, in one whole spin. That functional also gave the harmonic vibrations (by finite differences), the dipoles, the Mayer bond orders and the Hirshfeld charges, whose free atoms are spherical, spin-restricted Hartree–Fock ones.", "energies": "Single points on those structures in def2-TZVPD, with no counterpoise correction. ωB97M-V is the main method, and each molecule has the spin that is lowest in it. Open shells are unrestricted, and so is a singlet saddle, pair's complex or molecule with a partly filled d shell, where ωB97X-D3(BJ) finds that lower. Those states were tested for stability only in that functional, from which the others start. The d⁰ molecules of Cr, Ru and Os were tested too, unless a doubt says otherwise, but are taken as open shells only where all four functionals prefer that by 8 kJ/mol or more, since exact exchange favours it. Other singlet molecules are restricted and untested. r²SCAN has no exact exchange, and usually puts barriers too low. Spin–orbit coupling is left out, but for the levels of free O, OH and halogen atoms, which are from separate first-order PBE0 runs in our DFT code.", "thermal_terms": "Ideal gases at 1 bar, of rigid rotors with unscaled harmonic vibrations, each in one conformer. The entropy of modes under about 100 cm⁻¹ is damped by Grimme's formula. All the methods share these terms.", "rates": "Transition-state theory from the free reactants over each saddle, with Eckart's tunnelling. That is in series with their meeting, as hard spheres 5 Å across, and with the products' parting, by detailed balance with such a meeting (or for a single product, with its falling apart at kT/h). They're forward rates, in the limit of high pressure, with any complex in a steady state. An error of 10 kJ/mol changes one eightfold at 300 °C. The shared entropies' error can be tenfold too, and isn't in the spread."}, "known_errors": ["Against measurements on small molecules, ωB97M-V missed three of our five marks. Its reaction enthalpies are off by 7 kJ/mol on average (8%) in 27 cases with no transition metal, which passed, and by 20 (24%) in 14 with one, which missed. Its 16 rates of abstraction are off threefold on average, which passed. Its 12 other rates are off twentyfold, and their changes between like cases by 106%, which missed. The worst are its only two of transition metals: Ti(NMe2)4 with NH3 is ten million times too slow, for no known reason, and Fe(CO)4 with H2, which changes spin, 20,000 times too fast. Its 20 activation energies are off by 7 kJ/mol (42%), which missed. In that order CCSD(T), which lacks that Ti case, is off by 6%, 16%, elevenfold, eightfold and 21%. Four more cases have no calculated rate. Nearly all the rates are of silanes and germanes, and none is of Mo, W, Ru, Rh or Ir, nor of an exchange between centres, a silylation, an addition to an oxo or a transfer of O.", "In 47 random cases with a rate, most of them small, a separate search from other random starts gave one over ten times higher in 1 (2%), by 300,000 times, and over ten times lower in 2.", "DFT refines only the potential's lowest saddle for a stage, unless that fails. "], "molecules": {"RuOF4": {"spin": "singlet", "other_spins_over_it_kJ_mol": {"triplet": {"ωB97M-V": 39.7, "PW6B95-D3(BJ)": 29.9, "PBE0-D3(BJ)": 22.1, "r²SCAN-D4": 12.0}}, "charges_e": ["Ru +1.00"], "dipole_D": 2.36, "symmetry_number": 4}, "N2H4": {"spin": "singlet", "reacting_bonds": ["H–N 1.02 Å, order 0.99"], "dipole_D": 2.04, "symmetry_number": 2}, "Ru(NH2NH)(OH)F4": {"search": "This form is from a further search, which made its ligands change places. It's 5 kJ/mol under the first search's in ωB97M-V, from which the path was sought.", "spin": "triplet", "reacting_bonds": ["Ru–N 2.03 Å, order 0.62; summed over that group's 2 donor atoms, 0.68", "H–O 0.97 Å, order 0.93"], "charges_e": ["Ru +0.85"], "dipole_D": 7.23, "symmetry_number": 1}}, "the_parted_bond_in_the_product": "H–N 4.27 Å, order 0.00", "reaction_enthalpy_at_298_K_kJ_mol": {"ωB97M-V": -200.5, "PW6B95-D3(BJ)": -205.8, "PBE0-D3(BJ)": -213.6, "r²SCAN-D4": -217.8, "range": "17.3 kJ/mol, 8% of their mean size", "signs": "agree"}, "of_which_zero_point_kJ_mol": -1.0, "reaction_entropy_at_298_K_J_mol_K": -138.7, "ωB97M-V_reaction_free_energy_at_1_bar_kJ_mol": {"100 °C": -148.7, "200 °C": -135.2, "300 °C": -122.2, "400 °C": -109.6}, "paths": [{"whole_spin": "singlet", "tries": 248, "path": "The lowest found. A lower one may exist.", "stages": [{"saddle_between": "the reactants' complex and the product, by descents in DFT", "imaginary_mode_cm-1": "175i", "enthalpy_over_the_free_reactants_at_298_K_kJ_mol": {"ωB97M-V": 7.1, "PW6B95-D3(BJ)": 2.3, "PBE0-D3(BJ)": 3.9, "r²SCAN-D4": 16.0, "range": "13.7 kJ/mol, of values near zero", "signs": "agree"}, "of_which_zero_point_kJ_mol": -6.6, "entropy_at_298_K_J_mol_K": -136.9, "parting": ["H–N 1.84 Å, order 0.08"], "forming": ["Ru–N 2.83 Å, order 0.17; summed over that group's 2 donor atoms, 0.19", "H–O 1.00 Å, order 0.84"], "charge_on_the_first_reactants_atoms_e": -0.37, "spin_on_them": 0.91, "structure_Å": "Ru 0.00 0.00 0.00; F -0.53 1.78 -0.34; F -1.47 -0.20 1.01; F 0.35 -1.85 0.27; F -0.25 -0.32 -1.76; O 1.42 0.55 0.88; N 3.07 -0.48 -2.14; H 3.29 0.50 -2.21; H 2.92 -0.99 -3.01; N 2.49 -0.87 -1.02; H 2.16 -1.83 -1.13; H 2.15 -0.08 0.60"}], "lowest_complexes_found": [{"what": "the reactants' complex", "enthalpy_over_the_free_reactants_at_298_K_kJ_mol": {"ωB97M-V": -109.8, "PW6B95-D3(BJ)": -112.9, "PBE0-D3(BJ)": -113.8, "r²SCAN-D4": -131.2, "range": "21.4 kJ/mol, 18% of their mean size", "signs": "agree"}, "entropy_at_298_K_J_mol_K": -158.8, "parting": ["H–N 1.02 Å, order 0.94"], "forming": ["Ru–N 2.12 Å, order 0.64; summed over that group's 2 donor atoms, 0.69", "H–O 2.46 Å, order 0.00"], "charge_on_the_first_reactants_atoms_e": -0.34}]}, {"whole_spin": "triplet", "tries": 240, "path": "The lowest found. A lower one may exist.", "stages": [{"saddle_between": "the reactants' complex and the product, by descents in DFT", "imaginary_mode_cm-1": "132i", "enthalpy_over_the_free_reactants_at_298_K_kJ_mol": {"ωB97M-V": -8.5, "PW6B95-D3(BJ)": -13.4, "PBE0-D3(BJ)": -10.5, "r²SCAN-D4": -2.3, "range": "11.1 kJ/mol, 128% of their mean size", "signs": "agree"}, "of_which_zero_point_kJ_mol": -4.0, "entropy_at_298_K_J_mol_K": -132.5, "parting": ["H–N 2.26 Å, order 0.03"], "forming": ["Ru–N 2.99 Å, order 0.12", "H–O 0.99 Å, order 0.90"], "charge_on_the_first_reactants_atoms_e": -0.26, "spin_on_them": 1.03, "structure_Å": "Ru 0.00 0.00 0.00; F -0.18 1.04 -1.44; F -0.88 1.29 1.04; F -1.21 -1.23 0.46; F 0.89 -1.37 -0.99; O 1.32 -0.02 1.18; N 2.68 0.79 -1.06; H 3.15 1.70 -1.11; H 2.08 -0.46 0.73; N 2.80 0.20 -2.24; H 2.21 -0.61 -2.35; H 3.04 0.73 -3.07"}]}], "rates": {"whole_spin": "triplet", "°C": [100, 200, 300, 400], "log10_rate_constant_cm3_per_molecule_and_s": {"ωB97M-V": [-12.2, -12.2, -12.2, -12.1], "PW6B95-D3(BJ)": [-11.5, -11.7, -11.7, -11.8], "PBE0-D3(BJ)": [-11.9, -12.0, -12.0, -12.0], "r²SCAN-D4": [-13.0, -12.9, -12.8, -12.6], "range": [1.5, 1.2, 1.1, 0.8]}, "ωB97M-V_log10_chance_per_collision": [-2.8, -2.9, -2.9, -2.9], "ωB97M-V_limited_at_300_°C_by": "a saddle", "ωB97M-V_tunnelling_factor_at_the_highest_saddle": [1.0, 1.0, 1.0, 1.0]}, "doubts": ["A single product has to lose its energy in collisions, so at a reactor's low pressure the rate can be far lower, or the product may fall apart in another way.", "Some of these results are doubtful; see the notes after them."], "notes_on_the_results": {"doubts": ["Ru(NH2NH)(OH)F4 mixes spins (⟨S²⟩ is 2.79 in ωB97M-V, for 2), so one determinant describes it poorly, and nothing was projected out.", "The singlet saddle mixes spins (⟨S²⟩ is 0.98 in ωB97M-V, for 0), so one determinant describes it poorly, and nothing was projected out.", "The rate is the triplet path's, which the reactants in their lowest spins can reach only by a change of spin. That crossing wasn't calculated, and can make it far slower.", "The singlet path, which the reactants enter with no crossing, gives a log10 rate constant of -13.9 at 300 °C in ωB97M-V, which is what would remain if they never crossed on the way in.", "Its highest saddle lies below the free reactants in electronic energy, where transition-state theory overstates the rate. No barrier was sought on the way into the complex before it."]}, "run_times": ["search over shapes, conformers and spins, with the learned potential OrbMol-v2, 3 runs (6 to 12 atoms): 16 to 103 s each on 4 vCPUs (AMD EPYC, Intel Xeon).", "ωB97X-D3(BJ) relaxations and vibrations, and single points in four functionals, in PySCF, 3 runs (6 to 12 atoms): 1,984 to 5,052 s each on 16 vCPUs (AMD EPYC).", "ωB97X-D3(BJ) relaxations and vibrations, and single points in four functionals, in PySCF (6 atoms): 35 s on 4 vCPUs (AMD EPYC).", "search for a reaction's path, with the learned potential OrbMol-v2, 4 runs (12 atoms): 325 to 508 s each on 16 vCPUs (AMD EPYC, Intel Xeon).", "ωB97X-D3(BJ) saddle search and vibrations, and single points in four functionals, in PySCF, 2 runs (12 atoms): 5,766 to 9,718 s each on 8 vCPUs (Intel Xeon).", "ωB97X-D3(BJ) relaxation of a complex, its vibrations, and single points in four functionals, in PySCF (12 atoms): 1,267 s on 8 vCPUs (Intel Xeon).", "search for forms with the ligands in other places, with the learned potential OrbMol-v2 (12 atoms): 27 s on 4 vCPUs (Intel Xeon)."]}